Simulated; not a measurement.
{"formula": "Hf2O(AsO4)2", "space_group": "C2/m", "property": "a calculation that gave no result", "of": {"calculation": "a search for hops in a learned potential", "settings": {"ion": "Hf", "by": "interstitial"}}, "method": {"name": "a search for hops in a learned potential, for the crystal as relaxed in r²SCAN", "program": "UPET 0.3.1, and the DFT code"}, "notes": ["The remaining notes are on the crystal's structure and ground state.", "The gap in r²SCAN is typically 20 to 30% too narrow, by our tests."], "structure": {"cell": {"a": 13.953, "b": 6.828, "c": 10.357, "beta": 132.37}, "sites": [["Hf", "4i", 0.0448, 0, 0.3603], ["Hf", "4i", 0.1496, 0, 0.0937], ["As", "4i", 0.2513, 0, 0.8386], ["As", "4i", 0.3736, 0, 0.5437], ["O", "4i", 0.0421, 0, 0.1569], ["O", "4i", 0.1113, 0, 0.6242], ["O", "4i", 0.168, 0, 0.9058], ["O", "4i", 0.2446, 0, 0.5271], ["O", "4i", 0.3222, 0, 0.3429], ["O", "8j", 0.0363, 0.2998, 0.3498], ["O", "8j", 0.1588, 0.3012, 0.0952]], "relaxed_in": "r²SCAN", "starting_structure": "a guess, made by putting other elements into another crystal's structure, and relaxing or resizing it with learned potentials"}, "ground_state": {"method": "r²SCAN", "program": "dft", "energy_above_hull_meV_per_atom": 0, "magnetic_order": "none"}, "notes_on_the_results": {"notes": ["No barrier is given for interstitial Hf, since the search in the learned potential failed to reach the saddle of a hop that may decide the barrier, and a second search, in PET-OMat, gave no sound path either. So DFT had no sound path to calculate. The search ran in the learned potential PET-MAD, in a supercell of 78 atoms that repeats every 10.4 Å, with the crystal's lattice held. The interstitial and its saddles were then relaxed again in a cell of 312 atoms (15.3 Å), whose energies are given. The potential has no notion of charge. The interstitial can rest in several forms. Form A is at (0.87, 0.50, 0.10), with 6 O at 1.99 to 2.22 Å (2 atoms of As and O have moved up to 1.5 Å). Form B, which is 1.53 eV higher, is at (0.83, 0.33, 0.11), with 6 O at 2.01 to 2.30 Å and 3 Hf at 2.98 to 3.29 Å (2 atoms of As have moved up to 1.3 Å). Energies are counted from the interstitial's lowest form. The interstitial's lowest hop is one from form B to form B, in which 2 atoms move together, by 6.11 and 3.22 Å, with its saddle at 8.08 eV in the smaller cell. A saddle that is given only for the smaller cell couldn't be followed into the larger. Of 31 candidate hops, 1 was followed to a saddle. As the potential relaxes them, without DFT, the hops that it followed to a saddle cross the crystal along a at 8.08 eV, which is at best an upper limit. That figure doesn't count as a value. Halfway along, and roughly relaxed by the potential in the smaller cell, 2 hops whose saddles weren't reached lie at 2.12 eV and 4.26 eV. The search broke down there, so that is no result. One of their bands had its highest image at 6.37 eV when given up, which is no result either. The search was then repeated with PET-OMat as the potential. As the potential relaxes them, without DFT, the hops that it followed to a saddle cross the crystal along ⟨112⟩ at 4.68 eV, which fails a check and may be far off. That figure doesn't count as a value. Halfway along, and roughly relaxed by the potential in the smaller cell, 3 hops whose saddles weren't reached lie at 0.13 eV (though its saddle is probably over 1.80), 4.66 eV and 6.18 eV. The search broke down there, so that is no result. Their bands had their highest images at 4.85 eV, 30.89 eV and 37.82 eV when given up, which is no result either. Every barrier, place, length and energy here, but the perfect crystal's, comes from structures that the learned potential relaxed and DFT didn't. Fixed settings of the search for hops, unless a run says otherwise: BFGS relaxes the defect's forms to 0.015 eV/Å or for 150 steps, whichever comes first. Each hop is first relaxed halfway along, in up to 5 of the roomiest ways past the atoms in between. Only hops that may bear on a barrier, and a few more, get a band, by one of those ways. Another way gets one only if its middle lies below that band's top, so a lower way can be missed. A band starts with 5 to 9 images between its ends, and has springs of 1 eV/Å² and the improved tangent. FIRE moves it to 0.3 eV/Å or for 25 steps, and then, with its top image climbing and looser limits for the others, to 0.04 eV/Å or for 80 steps. A band that passes a resting place is split there. A top image that hasn't settled is then moved on its own, by BFGS. A hop is given up if its ends relax to other places, if over 0.12 eV/Å is left on its top image, or if an atom jumps over 2.2 Å between images. In a larger cell BFGS relaxes each form and saddle to 0.01 eV/Å or for 110 steps, with a saddle kept from moving along its unstable mode, or along its band if none is found. It counts as lost there if its fastest atom's distance to one of its 4 nearest neighbours changes by over 0.3 Å. Any band still running 120 minutes into the search is stopped, and so is any relaxation at 180 minutes. Fixed settings of the denser bands in PET-MAD: up to 12 hops that still have no saddle, and may decide the easiest path or the barrier that was asked for, get such bands from two starts, and keep the lower. Those have 7 to 35 images between their ends, whatever number the run has set, and springs of 5 eV/Å². FIRE moves them whole for up to 250 steps, and only then do their top images climb, by BFGS. They are given up 220 minutes into the search, and in this potential the search's other two limits on time are 180 minutes longer than usual. Within one search, any second potential only recalculates the energies, with no atom moved, and its figures aren't given here."]}, "run_times": {"this_calculation": ["The learned potential PET-MAD, relaxations and nudged elastic bands for an interstitial's hops, then single points of the smaller cell in PET-OMat (79 atoms, at least 1 path, minima and saddles relaxed again with 313 atoms): 4.6 h on 16 vCPUs (AMD EPYC).", "The learned potential PET-OMat, relaxations and nudged elastic bands for an interstitial's hops, then single points of the smaller cell in PET-MAD (79 atoms, at least 3 paths, minima and saddles relaxed again with 313 atoms): 4.5 h on 16 vCPUs (AMD EPYC).", "Together these used 146 vCPU-hours."]}}